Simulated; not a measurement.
{"series": "Solutes and the host's own atoms diffusing along the Σ3 (111)[1-10] symmetric tilt boundary of Co (fcc)", "what_changes": "the moving element", "about": "These values are gathered from the members' own records, and the series may have further members that aren't given here. A pair of members is compared in the methods that have both. The methods disagree on it if two put it in opposite orders, each by more than any stated margin, and it's otherwise too close to tell if one is within that margin. Signs are counted likewise. A percentage is null where the mean size is within the margin. Agreement between methods doesn't show that they're right.", "quantities": [{"quantity": "activation energy in the easiest direction, in eV", "methods_and_checks": ["Each activation energy counts from the lowest state in its own cell, so a boundary that binds the mover can have a higher one than the crystal and still carry more. H, B, C, N and O were made to travel only as interstitials. This sort missed its lab check, of activation energies in metals. Differences between guests in one metal were off by 0.41 eV, or 148% of their measured size. Differences between metals' self-diffusion were off by 0.50 eV, or 54% of their measured size. Most guests' measurements are of the triple product, which includes segregation, and were compared with the route's top over the guest in the perfect crystal. The median of three of our higher-energy boundaries stood for a polycrystal. Each was taken in its easiest direction, though a real polycrystal needs the harder ones too."], "members": [{"member": "H"}, {"member": "B"}, {"member": "C"}, {"member": "N"}, {"member": "O"}, {"member": "F"}, {"member": "P"}, {"member": "S"}, {"member": "Ti"}, {"member": "Mn"}, {"member": "Co's own atoms"}, {"member": "Cu"}, {"member": "Ru"}, {"member": "W"}]}, {"quantity": "segregation energy of the lowest state, in eV (negative where it's bound)", "methods_and_checks": ["Each activation energy counts from the lowest state in its own cell, so a boundary that binds the mover can have a higher one than the crystal and still carry more. H, B, C, N and O were made to travel only as interstitials. This sort missed its lab check, of activation energies in metals. Differences between guests in one metal were off by 0.41 eV, or 148% of their measured size. Differences between metals' self-diffusion were off by 0.50 eV, or 54% of their measured size. Most guests' measurements are of the triple product, which includes segregation, and were compared with the route's top over the guest in the perfect crystal. The median of three of our higher-energy boundaries stood for a polycrystal. Each was taken in its easiest direction, though a real polycrystal needs the harder ones too."], "members": [{"member": "H"}, {"member": "B"}, {"member": "C"}, {"member": "N"}, {"member": "O"}, {"member": "F"}, {"member": "P"}, {"member": "S"}, {"member": "Ti"}, {"member": "Mn"}, {"member": "Cu"}, {"member": "Ru"}, {"member": "W"}]}, {"quantity": "activation energy in the easiest direction less the perfect crystal's, in eV", "methods_and_checks": ["Each activation energy counts from the lowest state in its own cell, so a boundary that binds the mover can have a higher one than the crystal and still carry more. H, B, C, N and O were made to travel only as interstitials. This sort missed its lab check, of activation energies in metals. Differences between guests in one metal were off by 0.41 eV, or 148% of their measured size. Differences between metals' self-diffusion were off by 0.50 eV, or 54% of their measured size. Most guests' measurements are of the triple product, which includes segregation, and were compared with the route's top over the guest in the perfect crystal. The median of three of our higher-energy boundaries stood for a polycrystal. Each was taken in its easiest direction, though a real polycrystal needs the harder ones too."], "members": [{"member": "H"}, {"member": "B"}, {"member": "C"}, {"member": "N"}, {"member": "O"}, {"member": "F"}, {"member": "P"}, {"member": "S"}, {"member": "Ti"}, {"member": "Mn"}, {"member": "Co's own atoms"}, {"member": "Cu"}, {"member": "Ru"}, {"member": "W"}]}, {"quantity": "activation energy of that mover's dilute flux in the easiest direction less the perfect crystal's, in eV (with the segregation energy counted)", "methods_and_checks": ["Each activation energy counts from the lowest state in its own cell, so a boundary that binds the mover can have a higher one than the crystal and still carry more. H, B, C, N and O were made to travel only as interstitials. This sort missed its lab check, of activation energies in metals. Differences between guests in one metal were off by 0.41 eV, or 148% of their measured size. Differences between metals' self-diffusion were off by 0.50 eV, or 54% of their measured size. Most guests' measurements are of the triple product, which includes segregation, and were compared with the route's top over the guest in the perfect crystal. The median of three of our higher-energy boundaries stood for a polycrystal. Each was taken in its easiest direction, though a real polycrystal needs the harder ones too."], "members": [{"member": "H"}, {"member": "B"}, {"member": "C"}, {"member": "N"}, {"member": "O"}, {"member": "F"}, {"member": "P"}, {"member": "S"}, {"member": "Ti"}, {"member": "Mn"}, {"member": "Cu"}, {"member": "Ru"}, {"member": "W"}]}]}